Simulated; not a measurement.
{"series": "Adsorption of trimethylsilyl compounds, Me3SiX, on amorphous HfO₂ with 6.7 F per nm², beyond DFT", "what_changes": "the group X", "about": "These values are gathered from the members' own records, and the series may have further members that aren't given here. A pair of members is compared in the methods that have both. The methods disagree on it if two put it in opposite orders, each by more than any stated margin, and it's otherwise too close to tell if one is within that margin. Signs are counted likewise. A percentage is null where the mean size is within the margin. Agreement between methods doesn't show that they're right.", "quantities": [{"quantity": "adsorption energy, in eV", "methods_and_checks": ["Plane-wave PAW DFT, with one adsorbate in a periodic slab's cell. A learned potential proposed the poses, r²SCAN+rVV10 relaxed the best, and the other functionals took its lowest structure, which they relaxed again on metals and left as it was elsewhere, so another form may be lower in them. Each value is for the lowest structure found in which the adsorbate stays whole, counted from the clean slab and the free adsorbate, and is negative for binding. A member that reacted in every start, or in effect in its lowest structure, is missing. Reactions weren't searched for and no barrier was calculated, so a member with no remark on a lower product may be only metastable too. Members can also differ in their cell, as each one's coverage shows, and unlike surfaces in their slab's thickness and in how fully they're ended. The methods beyond DFT are single points on r²SCAN+rVV10's structures. The RPA takes the whole slab and PBEsol's orbitals, and rSE adds renormalised single excitations. A CCSD(T)-corrected value is RPA+rSE's on the slab, or failing that r²SCAN+rVV10's, plus CCSD(T)'s difference from it on a capped cluster."], "members": [{"member": "SiMe3Cl", "note": "0.8 per nm²; Cl bonded to the surface's Hf at 2.87 Å, reaching below the outermost atoms; counted from a metastable form of the clean slab; in r²SCAN+rVV10 its class is unchecked against measurements; in RPA+rSE its class is unchecked against measurements", "RPA+rSE": -0.93, "RPA": -0.77, "r²SCAN+rVV10": -0.97, "rev-vdW-DF2": -0.81, "RPBE-D3": -0.87, "HSE06-D3": -1.12, "ωB97M-V": -1.03}, {"member": "SiMe3(NMe2)", "note": "0.8 per nm²; N bonded to the surface's Hf at 2.53 Å, reaching below the outermost atoms; counted from a metastable form of the clean slab; in r²SCAN+rVV10 its class is unchecked against measurements; in RPA+rSE its class is unchecked against measurements", "RPA+rSE": -1.58, "RPA": -1.3, "r²SCAN+rVV10": -1.56, "rev-vdW-DF2": -1.28, "RPBE-D3": -1.43, "HSE06-D3": -1.67, "ωB97M-V": -1.67}], "agreement": {"margin": 0.05, "all methods": {"on_each_member's_sign": {"agree": 2, "disagree": 0}, "on_each_pair's_order": {"agree": 1, "disagree": 0}}, "RPA against RPA+rSE": {"on_each_member's_sign": {"agree": 2, "disagree": 0}, "on_each_pair's_order": {"agree": 1, "disagree": 0}, "mean_difference": 0.22, "mean_absolute_difference_as_percent_of_the_mean_size": 17.5, "mean_absolute_difference_in_changes_between_members_as_percent_of_their_mean_size": 18.5}, "r²SCAN+rVV10 against RPA+rSE": {"on_each_member's_sign": {"agree": 2, "disagree": 0}, "on_each_pair's_order": {"agree": 1, "disagree": 0}, "mean_difference": -0.01, "mean_absolute_difference_as_percent_of_the_mean_size": 2.4, "mean_absolute_difference_in_changes_between_members_as_percent_of_their_mean_size": 9.2}, "rev-vdW-DF2 against RPA+rSE": {"on_each_member's_sign": {"agree": 2, "disagree": 0}, "on_each_pair's_order": {"agree": 1, "disagree": 0}, "mean_difference": 0.21, "mean_absolute_difference_as_percent_of_the_mean_size": 16.7, "mean_absolute_difference_in_changes_between_members_as_percent_of_their_mean_size": 27.7}, "RPBE-D3 against RPA+rSE": {"on_each_member's_sign": {"agree": 2, "disagree": 0}, "on_each_pair's_order": {"agree": 1, "disagree": 0}, "mean_difference": 0.105, "mean_absolute_difference_as_percent_of_the_mean_size": 8.4, "mean_absolute_difference_in_changes_between_members_as_percent_of_their_mean_size": 13.8}, "HSE06-D3 against RPA+rSE": {"on_each_member's_sign": {"agree": 2, "disagree": 0}, "on_each_pair's_order": {"agree": 1, "disagree": 0}, "mean_difference": -0.14, "mean_absolute_difference_as_percent_of_the_mean_size": 11.2, "mean_absolute_difference_in_changes_between_members_as_percent_of_their_mean_size": 15.4}, "ωB97M-V against RPA+rSE": {"on_each_member's_sign": {"agree": 2, "disagree": 0}, "on_each_pair's_order": {"agree": 1, "disagree": 0}, "mean_difference": -0.095, "mean_absolute_difference_as_percent_of_the_mean_size": 7.6, "mean_absolute_difference_in_changes_between_members_as_percent_of_their_mean_size": 1.5}}}]}